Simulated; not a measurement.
{"series": "Cu at the grain boundaries of Ru (hcp)", "what_changes": "the boundary", "about": "These values are gathered from the members' own records, and the series may have further members that aren't given here. A pair of members is compared in the methods that have both. The methods disagree on it if two put it in opposite orders, each by more than any stated margin, and it's otherwise too close to tell if one is within that margin. Signs are counted likewise. A percentage is null where the mean size is within the margin. Agreement between methods doesn't show that they're right.", "quantities": [{"quantity": "segregation energy, in eV: the guest's lowest form at the boundary less its lowest in the bulk, so negative where it's bound", "methods_and_checks": ["r²SCAN relaxations, from a learned potential's search, with the other methods as single points on those structures, scaled to their own lattices. They're at 0 K, with one guest in a small periodic cell. In our tests on 14 cases in metals, twice the area moved the lowest segregation energy by 0.04 eV on average (6% of the mean size, and at most 0.20 eV), and the change in the work of separation by 0.05 eV on average (5% of the mean size, and at most 0.39 eV). Harder searches on other potentials found a form over 0.05 eV lower, in the bulk or at the boundary, in none of 40 random cases, and on the faces in 1 of 40. This sort missed its lab check, of segregation energies in metals. Differences between guests' enthalpies in one metal were off by 0.43 eV, or 139% of their measured size. The median of three of our higher-energy boundaries stood for a polycrystal. Ours is the lowest site's energy at 0 K, while a measurement is made hot, and averages over many sites."], "members": [{"member": "Σ13 (31-40)[0001] symmetric tilt boundary"}, {"member": "(10-11)[1-210] symmetric tilt boundary"}, {"member": "(11-22)[1-100] symmetric tilt boundary"}, {"member": "(10-13)[1-210] symmetric tilt boundary"}, {"member": "(10-12)[1-210] symmetric tilt boundary"}, {"member": "(11-21)[1-100] symmetric tilt boundary"}, {"member": "(20-21)[1-210] symmetric tilt boundary"}, {"member": "Σ7 (0001) twist boundary"}, {"member": "Σ7 (21-30)[0001] symmetric tilt boundary"}, {"member": "(11-23)[1-100] symmetric tilt boundary"}, {"member": "(21-31) twin boundary"}, {"member": "(11-24)[1-100] symmetric tilt boundary"}]}, {"quantity": "change in the ideal work of separation, in eV for each guest, when the boundary is parted into two free faces, with the guest in its lowest form on or just under either face", "methods_and_checks": ["r²SCAN relaxations, from a learned potential's search, with the other methods as single points on those structures, scaled to their own lattices. They're at 0 K, with one guest in a small periodic cell. In our tests on 14 cases in metals, twice the area moved the lowest segregation energy by 0.04 eV on average (6% of the mean size, and at most 0.20 eV), and the change in the work of separation by 0.05 eV on average (5% of the mean size, and at most 0.39 eV). Harder searches on other potentials found a form over 0.05 eV lower, in the bulk or at the boundary, in none of 40 random cases, and on the faces in 1 of 40. This sort passed its lab check, of the sign of a guest's effect on cohesion in metals. Most of those measurements are loose, and the size of the change is unchecked."], "members": [{"member": "Σ13 (31-40)[0001] symmetric tilt boundary", "note": "In r²SCAN and RPBE, on the faces, the cell without the guest is magnetic, which may be an artefact.", "r²SCAN": -0.81, "PBEsol": -0.88, "RPBE": -0.86}, {"member": "(10-11)[1-210] symmetric tilt boundary"}, {"member": "(11-22)[1-100] symmetric tilt boundary", "note": "In r²SCAN, on the faces, the cell without the guest is magnetic, which may be an artefact.", "r²SCAN": -0.96, "PBEsol": -1.01, "RPBE": -0.95}, {"member": "(10-13)[1-210] symmetric tilt boundary", "note": "In r²SCAN, on the faces, the cell without the guest is magnetic, which may be an artefact.", "PBEsol": -0.79, "RPBE": -0.76}, {"member": "(10-12)[1-210] symmetric tilt boundary", "PBEsol": -0.76, "RPBE": -0.82}, {"member": "(11-21)[1-100] symmetric tilt boundary", "note": "In r²SCAN, on the faces, the cell without the guest is magnetic, which may be an artefact.", "r²SCAN": -0.89, "PBEsol": -1.0, "RPBE": -0.93}, {"member": "(20-21)[1-210] symmetric tilt boundary", "note": "In r²SCAN, on the faces, the cell without the guest is magnetic, which may be an artefact.", "r²SCAN": -0.63}, {"member": "Σ7 (0001) twist boundary", "r²SCAN": -0.29, "PBEsol": -0.31, "RPBE": -0.32}, {"member": "Σ7 (21-30)[0001] symmetric tilt boundary", "note": "In r²SCAN, PBEsol and RPBE, on the faces, the cell without the guest is magnetic, which may be an artefact.", "PBEsol": -0.95, "RPBE": -0.91}, {"member": "(11-23)[1-100] symmetric tilt boundary", "note": "In r²SCAN, on the faces, the cell without the guest is magnetic, which may be an artefact.", "r²SCAN": -0.79, "PBEsol": -0.92, "RPBE": -0.8}, {"member": "(21-31) twin boundary", "note": "In r²SCAN, on the faces, the cell without the guest is magnetic, which may be an artefact.", "PBEsol": -0.86, "RPBE": -0.84}, {"member": "(11-24)[1-100] symmetric tilt boundary", "note": "In r²SCAN, on the faces, the cell without the guest is magnetic, which may be an artefact.", "r²SCAN": -0.91, "PBEsol": -1.08, "RPBE": -0.96}]}]}